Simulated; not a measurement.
{"formula": "AuRh2Se4", "space_group": "Fd-3m", "property": "orbital make-up of the electronic states", "method": {"name": "r²SCAN, with Löwdin's projections of the states", "program": "our DFT code", "known_error": "In our tests on 61 crystals, our DFT code and VASP agreed within 0.05 eV on a centre and 1 point on a share nine times in ten, but another choice of orbitals often changes a share by 10 to 60% of itself, and typically moves a centre by 0.1 eV, or by 0.3 for an early metal's d and 0.7 for a metal's p."}, "notes": ["Our DFT code projects the states on free atoms' orbitals, made orthogonal by Löwdin's method, and our own script averages over energy, so counts and shares are approximate.", "A shell's centre is the mean energy of the middle 80% of its filled states, over all its element's atoms, and its marks are the means around their 10% and 90% points. Its count includes its share of the bonds, so a formally empty shell has one too.", "Energies are from the Fermi level, and states are counted down to −12 eV, or −17 for Se 4p. A shell may have gaps between its marks, so its centre is a mean and needn't be a level. Weight in a distant band can pull a mark far out, and the centre too.", "Densities of states are of both spins, and are converged to about 5%, except beside narrow peaks and in dips. Those at the Fermi level are averaged over about 0.1 eV, so beside a steep edge they take in its tail.", "The rest of the states lies in shells that aren't named, such as most elements' outer s, or in no orbital, as between the atoms. Most metals' empty p shells aren't projected on, so their neighbours' counts and shares take in part of that weight.", "These states are calculated without spin–orbit coupling, which would split Au 5d and Se 4p."], "structure": {"origin_choice": 2, "cell": {"a": 10.532}, "sites": [["Au", "8a", 0.125, 0.125, 0.125], ["Rh", "16d", 0.5, 0.5, 0.5], ["Se", "32e", 0.2644, 0.2644, 0.2644]], "relaxed_in": "r²SCAN", "starting_structure": "a guess, made by putting other elements into another crystal's structure, and relaxing or resizing it with learned potentials"}, "values": {"filled_shells": {"Au 5d": {"electrons_per_atom": 9.5, "centre_eV": -4.08, "lower_mark_eV": -5.6, "upper_mark_eV": -2.0}, "Rh 4d": {"electrons_per_atom": 8.0, "centre_eV": -2.64, "lower_mark_eV": -5.1, "upper_mark_eV": -0.9}, "Se 4p": {"electrons_per_atom": 4.3, "centre_eV": -3.77, "lower_mark_eV": -6.0, "upper_mark_eV": -0.8}}, "states_at_the_fermi_level_per_eV_per_atom": 0.62, "mean_states_per_eV_per_atom_in_ranges_from_the_fermi_level": {"−1.5 to 0 eV": 0.75, "−0.3 to 0 eV": 0.51, "0 to 0.3 eV": 0.48, "0 to 1.5 eV": 0.27}, "shares_at_the_fermi_level_percent": {"Se 4p": 61, "Rh 4d": 26, "Au 5d": 9, "the rest": 4}, "states_at_the_fermi_level_per_eV_per_atom_of_its_element": {"Au 5d": 0.41, "Rh 4d": 0.57, "Se 4p": 0.66}}, "ground_state": {"method": "r²SCAN", "program": "our DFT code", "energy_above_hull_meV_per_atom": 33, "magnetic_order": "none"}, "notes_on_the_results": {"notes": ["Within 1.5 eV of the Fermi level the density of states, per eV and atom and averaged over about 0.1 eV, is highest (1.57) at the lower end of that range. Unaveraged, it is under 0.002, as in a gap or a very light band, from about +0.28 to +0.63 eV."]}, "run_times": {"this_property": ["Our DFT code, r²SCAN single point with density of states (14 atoms, 6×6×6 k-mesh, 11×11×11 k-mesh for the density of states): 16 s on 16 vCPUs (Intel Xeon)."]}}